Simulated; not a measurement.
{"formula": "NaCa3SbO6", "space_group": "R-3c", "property": "effective masses", "method": {"name": "r²SCAN without spin–orbit coupling or phonons, as the bare bands' conductivity masses, averaged over each edge's carriers at 300 K", "program": "The DFT code and BoltzTraP2 26.3.1", "known_error": "We have no test on bands as narrow as its holes', whose masses depend strongly on the functional, and whose real carriers often hop as small polarons, while in our tests the electrons' masses of 12 semiconductors were 8% off HSE06's."}, "notes": ["A carrier's mass is the harmonic mean over directions.", "The distance to the next band is the least at one k-point, among the states within 0.1 eV of the edge.", "Coordinates of k are in the reciprocal axes of the conventional cell.", "The remaining notes are on the crystal's structure and ground state.", "The gap in r²SCAN is typically 20 to 30% too narrow, by our tests."], "values": {"electron_mass_mₑ": 0.45, "electron_density_of_states_mass_mₑ": 0.44, "effective_density_of_conduction_states_at_300_K_per_cm3": 7.3e+18, "conduction_bottom_at": "Γ", "distance_to_the_next_conduction_band_eV": 1.3, "hole_mass_mₑ": 3.4, "hole_masses_by_direction_mₑ": {"in the ab plane": 3.0, "along c": 4.7}, "hole_density_of_states_mass_mₑ": 5.8, "effective_density_of_valence_states_at_300_K_per_cm3": 3.5e+20, "valence_top_at": "near k = (0, 0, 1.34)", "distance_to_the_next_valence_band_eV": 0.0}, "structure": {"cell": {"a": 9.391, "c": 11.206}, "sites": [["Na", "6a", 0, 0, 0.25], ["Ca", "18e", 0.3443, 0, 0.25], ["Sb", "6b", 0, 0, 0], ["O", "36f", 0.0358, 0.1905, 0.3998]], "relaxed_in": "r²SCAN", "starting_structure": "a guess, made by putting other elements into another crystal's structure, and relaxing or resizing it with learned potentials"}, "ground_state": {"method": "r²SCAN", "program": "dft", "energy_above_hull_meV_per_atom": 0, "magnetic_order": "none"}, "run_times": {"this_property": ["r²SCAN single point with band energies, 2 runs (22 atoms, 32 k-points): 10 s (bands at 3 k-points) and 17 s (bands at 28 k-points) on 4 vCPUs (AMD EPYC).", "r²SCAN single point with band energies, 4 runs (22 atoms, 32 k-points): from 18 s (bands at 249 k-points) to 23 s (bands at 320 k-points) on 16 vCPUs (AMD EPYC), summing to 81 s.", "BoltzTraP2, band interpolation and Boltzmann transport (22 atoms, 7 bands, 419 irreducible k-points): 12 s on 4 vCPUs (Intel Xeon).", "Together these used 24 vCPU-minutes."]}}